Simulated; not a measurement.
{"property": "binding of a point defect to a dislocation", "host": "Mo", "host_structure": "bcc", "dislocation": "1/2⟨111⟩ screw dislocation", "burgers_vector": "1/2⟨111⟩, 2.71 Å long", "line": "⟨111⟩", "defect": "Sc in place of Mo", "series": ["Substitutes for Mo, and its vacancy, at the 1/2⟨111⟩ screw dislocation in Mo, by defect", "Sc in place of Mo at the dislocations of Mo, by dislocation", "Substitutional Sc at the 1/2⟨111⟩ screw dislocation in bcc elements, by host"], "definition": "The defect's energy in the perfect crystal less that at its best place found at the core, each over the same cell without it, so that a positive value means attraction. The defect is defined by the atoms added and removed, and may take any shape.", "cell": "A periodic cell of 693 atoms, 8.1 Å long along the line, has two straight dislocations of opposite sign. Each lies 24 Å from the nearest other, and the cell was strained to cancel its mean normal stresses across the line, which leaves shear stresses of up to 0.2 GPa. One dislocation takes the defect.", "method": "Plane-wave PAW DFT in our DFT code, at 0 K, with no vibrations or spin–orbit coupling. Every run has a cutoff of 330 eV (the middle of its fade, and below the program's default for many elements) and Gaussian smearing of 0.25 eV. PBEsol relaxed the structures, at its own lattice. The values in r²SCAN and RPBE are single points on those, scaled to each one's own volume. Each supercell's energy follows our DFT code's search for lower electronic states, magnetic ones included. The reference is a perfect supercell of 216 atoms with the same length along the line. Forces are under 0.02 eV/Å, with the atoms over 11 Å across the line from the defect held, on a 1×1×2 k-mesh that is shifted by a quarter step. Half-shifted meshes of 2×2×6 and 3×3×8 in the two cells, run from the same moments with no new search, change PBEsol's binding by +0.15 eV, which is added to each method's value. They also decide between places within 0.08 eV.", "search": "At the core the learned potential PET-MAD made 23 relaxations, from unlike sites and from random leaps. DFT relaxed 4 structures: the lowest of those and some sites picked for their strain or bonding. The perfect crystal was searched likewise, with 1 in DFT.", "known_errors": "This kind of calculation narrowly missed its check against measurements. r²SCAN gave 9 of 13 bindings within a factor of 1.5 (median error 18%), while H in Al, N in Fe, O in Ta and Ag in Al were 36 to 70% too weak. Differences between like cases had 13 of 16 signs right, but a median error of 53%, where 50% was allowed. That covers only the hosts Al, Fe, Ni, Cu, Ag, Ta and W. In a test with embedded-atom potentials, this cell bound a vacancy 0% more strongly in W and 6% more strongly in Fe than a cell over twice as wide. In 5 DFT repeats, a line at least half as long again changed the binding by 0.015 eV (3%) on average. In 11 random cases, a search twice as wide and from another seed changed none by over 0.03 eV (3%). On nine bindings in Al, Cu, Mo and W, eight of them in smaller cells, r²SCAN in VASP differed by 0.012 eV (2%) on average, and by at most 0.035 eV (9%). On 27 in Al, Nb and Ta it differed by 0.029 eV (4%) on average, and most for Fe, whose moments differed too: by 0.12 eV (14%) in Ta, and by 0.23 eV in Nb, where our DFT code found no binding. In 58 tests of r²SCAN, PBEsol and RPBE on small cells, these settings gave forces within 0.5% of those at 600 eV with the default cores.", "binding_energy_eV": {"PBEsol": 0.13, "r²SCAN": 0.23, "RPBE": 0.19}, "agreement": "All find attraction. They span 0.10 eV, or 55% of their mean size.", "by_place": {"about": "PBEsol's binding at each unlike place that it relaxed, on the relaxations' mesh, plus the finer meshes' change of the best place's binding. So the other rows can be 0.1 eV off.", "columns": ["x from the core's middle (Å)", "y", "the clean site's volume (% over the crystal's)", "nearest atoms", "binding (eV)"], "rows": [[0.0, 1.6, 3.3, "12 Mo at 2.69–3.18 Å", 0.13], [0.0, -2.9, 1.6, "12 Mo at 2.69–3.21 Å", 0.12], [-12.9, -11.8, 0.1, "14 Mo at 2.75–3.14 Å", 0.1, "between the dislocations"], [0.0, 10.4, -0.2, "14 Mo at 2.71–3.20 Å", 0.08]]}, "structures_in_PBEsol": {"about": "Of the main states. Atoms are given in Å from the guest, with z along the line, and at the core y normal to {110}. The crystal's nearest neighbours are 2.71 Å apart. A Löwdin charge depends on its basis, and suits only a comparison of the two places.", "clean_core": {"atoms_unlike_the_crystal's_by_common_neighbour_analysis_in_2.71_ang_of_line": {"other": 3}}, "at_the_core": {"ang_from_the_core's_middle": 1.6, "clean_site's_Voronoi_volume_percent_over_the_crystal's": 3.3, "nearest_atoms": "12 Mo at 2.69–3.18 Å", "ang_off_its_site": 0.01, "host_atoms_that_moved_over_0.3_bonds": 0, "Lowdin_charge_e": 0.16, "moment_added_to_the_cell_muB": 0.0, "atoms": ["Sc 0.00 0.00 0.00", "Mo -2.65 0.00 -0.45", "Mo 2.66 0.00 0.45", "Mo 0.03 0.02 -2.80", "Mo -0.03 0.02 2.80", "Mo 1.34 -2.29 0.91", "Mo -1.34 -2.29 -0.92", "Mo -1.30 2.26 1.07", "Mo 1.30 2.26 -1.07", "Mo -1.27 2.25 -1.66", "Mo 1.27 2.24 1.66", "Mo -1.32 -2.26 1.79", "Mo 1.32 -2.26 -1.80", "Mo -2.60 0.00 2.27", "Mo 2.60 0.00 -2.27"]}, "in_the_perfect_crystal": {"nearest_atoms": "14 Mo at 2.76–3.13 Å", "ang_off_its_site": 0.0, "host_atoms_that_moved_over_0.3_bonds": 0, "Lowdin_charge_e": 0.14, "moment_added_to_the_cell_muB": 0.0, "atoms": ["Sc 0.00 0.00 0.00", "Mo -2.60 0.00 -0.92", "Mo 2.60 0.00 0.92", "Mo -1.30 -2.25 0.92", "Mo 1.30 2.25 -0.92", "Mo -1.30 2.25 0.92", "Mo 1.30 -2.25 -0.92", "Mo 0.00 0.00 -2.76", "Mo 0.00 0.00 2.76", "Mo -1.28 2.21 -1.81", "Mo 1.28 -2.21 1.81", "Mo -2.56 0.00 1.81", "Mo 2.56 0.00 -1.81", "Mo -1.28 -2.21 -1.81", "Mo 1.28 2.21 1.81"]}}, "run_times": ["PBEsol relaxation of the host alone in the dipole's cell, with a search for lower electronic states, in our DFT code (693 atoms): 229 s on one H100.", "a search of a defect's sites and shapes, with the learned potential PET-MAD, 2 runs (216 to 693 atoms): 72 to 91 s each on 16 vCPUs (AMD EPYC).", "PBEsol relaxation of the defect in the dipole's cell, with a search for lower electronic states, in our DFT code, 2 runs (693 atoms): 228 to 238 s each on one H200.", "PBEsol relaxation of the defect in the dipole's cell, with a search for lower electronic states, in our DFT code, 2 runs (693 atoms): 228 s each on one H100.", "PBEsol single point of the host alone in the dipole's cell, on a finer mesh, in our DFT code (693 atoms): 78 s on one H200.", "PBEsol single point of the defect in the dipole's cell, on a finer mesh, in our DFT code (693 atoms): 100 s on one H200.", "PBEsol single point of the defect in the dipole's cell, on a finer mesh, in our DFT code, 2 runs (693 atoms): 113 to 114 s each on one H100.", "r²SCAN single point of the defect in the dipole's cell, with a search for lower electronic states, in our DFT code (693 atoms): 368 s on one H100.", "r²SCAN single point of the host alone in the dipole's cell, with a search for lower electronic states, in our DFT code (693 atoms): 332 s on one H200.", "RPBE single point of the defect in the dipole's cell, with a search for lower electronic states, in our DFT code (693 atoms): 199 s on one H200.", "RPBE single point of the host alone in the dipole's cell, with a search for lower electronic states, in our DFT code (693 atoms): 180 s on one H200.", "PBEsol relaxation of the host alone in the perfect supercell, with a search for lower electronic states, in our DFT code (216 atoms): 694 s on 16 vCPUs (AMD EPYC).", "PBEsol relaxation of the defect in the perfect supercell, with a search for lower electronic states, in our DFT code (216 atoms): 1,422 s on 16 vCPUs (AMD EPYC).", "PBEsol single point of the host alone in the perfect supercell, on a finer mesh, in our DFT code (216 atoms): 24 s on one H100.", "PBEsol single point of the defect in the perfect supercell, on a finer mesh, in our DFT code (216 atoms): 28 s on one H200.", "r²SCAN single point of the defect in the perfect supercell, with a search for lower electronic states, in our DFT code (216 atoms): 2,076 s on 16 vCPUs (AMD EPYC).", "r²SCAN single point of the host alone in the perfect supercell, with a search for lower electronic states, in our DFT code (216 atoms): 1,395 s on 16 vCPUs (AMD EPYC).", "RPBE single point of the defect in the perfect supercell, with a search for lower electronic states, in our DFT code (216 atoms): 1,204 s on 16 vCPUs (AMD EPYC).", "RPBE single point of the host alone in the perfect supercell, with a search for lower electronic states, in our DFT code (216 atoms): 748 s on 16 vCPUs (AMD EPYC)."]}